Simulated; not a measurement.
{"formula": "Sn2TeAt2", "space_group": "R-3m", "property": "phonon spectrum", "method": {"name": "harmonic phonons by finite displacements in r²SCAN+rVV10", "program": "The DFT code for the forces and phonopy 4.13 for the interpolation, with our own scripts for the force constants and sums", "known_error": "In our tests of r²SCAN on insulators without moments, the highest optical frequency at Γ, without any longitudinal shift, was typically 1.3% from the measured one (91 crystals) and the entropy at 298 K 1.2% (62), with nine in ten within about 6 and 4%, but one soft polar mode was 30% too low."}, "notes": ["The force constants are from frozen waves at 4 distinct wavevectors, on a superlattice that is at least 9 Å across.", "The LO–TO splitting is from Born charges and ε∞ found by perturbation theory with r²SCAN.", "The optical frequencies at Γ are without the shift of the longitudinal modes.", "The sums over the modes are given whether or not the crystal survives to each temperature, and leave out anharmonicity and thermal expansion.", "An instability between the calculated wavevectors could be missed, as could a weak one to a uniform strain.", "The Debye temperature is that of a Debye spectrum with the same mean frequency, and can lie far from the usual one, which rests on the sound waves.", "The dispersion's lines are in the reciprocal axes of the conventional cell, and run from Γ up to the wave that doubles the primitive cell. A point with * is interpolated, which is least sure for the lowest branches, and can make a real mode imaginary. At ζ = 0 the longitudinal modes have their shift for that direction. On a superlattice under 10 Å across, a low mode with * can be off by half or more, as one was in our test of HfVGe.", "Wavevectors q are in the reciprocal axes of the conventional cell.", "The vibrations are calculated without spin–orbit coupling, which can shift them with such heavy atoms.", "The remaining notes are on the crystal's structure and ground state.", "Nearly all the compounds of At from which the hull is built are copies of like elements' compounds, so a missing competing phase is likelier than usual.", "Spin–orbit coupling, left out unless a result names it, is strong in At. In our r²SCAN tests it raised four astatides' formation energies by 0.2 eV per At atom, lowered KAtF₄'s by as much, and narrowed the astatides' gaps by up to 0.9 eV.", "The ground state's two gaps alone don't show whether spin–orbit coupling has inverted the bands.", "Without spin–orbit coupling, a narrow gap in r²SCAN+rVV10 of a compound of Sb, Te, Hg or Tl can be too wide as well as too narrow.", "With spin–orbit coupling a gap in r²SCAN+rVV10 is usually too narrow, unless the bands are inverted, so it needn't be nearer the real one than the gap without."], "caution": "Some of these results are doubtful; see the notes after them.", "values": {"has_imaginary_modes": false, "highest_frequency_cm-1": 139, "optical_frequencies_at_gamma_cm-1": [39, 39, 42, 42, 55, 71, 71, 87, 89, 89, 122, 132], "highest_longitudinal_frequency_at_gamma_cm-1": 137, "frequencies_at_zone_boundary_cm-1": {"q = (0, 0, 3/2)": [12, 12, 24, 39, 39, 46, 46, 47, 69, 69, 90, 90, 90, 132, 139], "q = (1/2, 0, 1/2)": [33, 33, 44, 46, 48, 49, 52, 52, 69, 69, 84, 89, 95, 103, 125], "q = (0, 1/2, 1)": [36, 37, 42, 46, 46, 49, 51, 54, 66, 70, 85, 89, 95, 107, 124]}, "dispersion_cm-1": {"(ζ, 0, 0)": {"ζ = 0": [0, 0, 0, 39, 41, 41, 55, 71, 71, 75, 87, 89, 122, 130, 132], "ζ = 3/8*": [36, 37, 41, 42, 47, 51, 54, 65, 67, 72, 87, 89, 94, 101, 128], "ζ = 3/4*": [36, 38, 39, 41, 46, 50, 56, 58, 72, 81, 87, 94, 103, 108, 131], "ζ = 9/8*": [22, 24, 30, 41, 42, 48, 50, 66, 69, 80, 88, 89, 110, 127, 128], "ζ = 3/2": [36, 37, 42, 46, 46, 49, 51, 54, 66, 70, 85, 89, 95, 107, 124]}, "(ζ, ζ, 0)": {"ζ = 0": [0, 0, 0, 39, 41, 41, 55, 71, 71, 75, 87, 89, 122, 130, 132], "ζ = 1/6*": [30, 40, 43, 44, 48, 51, 55, 58, 73, 81, 82, 96, 97, 108, 126], "ζ = 1/4*": [37, 41, 41, 48, 49, 52, 59, 59, 64, 78, 83, 88, 97, 100, 112], "ζ = 1/3*": [41, 43, 43, 43, 51, 53, 59, 59, 61, 89, 89, 90, 93, 93, 97], "ζ = 1/2": [36, 37, 42, 46, 46, 49, 51, 54, 66, 70, 85, 89, 95, 107, 124]}, "(0, 0, ζ)": {"ζ = 0": [0, 0, 0, 39, 39, 41, 41, 55, 71, 71, 88, 89, 89, 132, 137], "ζ = 3/8*": [5, 5, 8, 39, 39, 42, 42, 54, 71, 71, 89, 89, 89, 132, 138], "ζ = 3/4*": [8, 8, 16, 39, 39, 44, 44, 52, 70, 70, 89, 89, 89, 132, 138], "ζ = 9/8*": [11, 11, 22, 39, 39, 45, 45, 48, 69, 69, 90, 90, 90, 132, 139], "ζ = 3/2": [12, 12, 24, 39, 39, 46, 46, 47, 69, 69, 90, 90, 90, 132, 139]}}, "density_of_states": {"bin_width_cm-1": 10, "percent_of_modes": [0, 1, 2, 10, 25, 12, 10, 5, 13, 9, 6, 3, 4, 1]}, "mean_frequency_cm-1": 68, "mean_frequency_by_element_cm-1": {"Sn": 73, "Te": 88, "At": 52}, "debye_temperature_of_the_mean_frequency_K": 130, "widest_gap_cm-1": 0, "zero_point_energy_meV_per_atom": 12.6, "vibrational_free_energy_meV_per_atom": {"50 K": 10, "100 K": -2, "200 K": -41, "298 K": -92, "600 K": -295, "1000 K": -623}, "vibrational_entropy_J_per_K_mol_atoms": {"50 K": 14.3, "100 K": 28.8, "200 K": 45.2, "298 K": 55.1, "600 K": 72.4, "1000 K": 85.1}, "isochoric_heat_capacity_J_per_K_mol_atoms": {"50 K": 18.2, "100 K": 22.8, "200 K": 24.4, "298 K": 24.7, "600 K": 24.9, "1000 K": 24.9}, "isochoric_specific_heat_at_298_K_J_per_g_K": 0.157, "mean_on_site_force_constant_N_per_m": {"Sn": 43, "Te": 61, "At": 38}, "rms_displacement_along_one_axis_at_298_K_Å": {"Sn": 0.14, "Te": 0.108, "At": 0.133}, "rms_displacement_along_one_axis_at_0_K_Å": {"Sn": 0.048, "Te": 0.041, "At": 0.041}, "rms_displacement_by_axis_at_298_K_Å": {"Sn": {"c": 0.151, "perpendicular to c": 0.135}, "Te": {"c": 0.114, "perpendicular to c": 0.105}, "At": {"c": 0.133, "perpendicular to c": 0.132}}}, "structure": {"cell": {"a": 4.508, "c": 32.584}, "sites": [["Sn", "6c", 0, 0, 0.3891], ["Te", "3a", 0, 0, 0], ["At", "6c", 0, 0, 0.2172]], "relaxed_in": "r²SCAN+rVV10", "starting_structure": "a guess, made by putting other elements into another crystal's structure, with its cell estimated from like compounds, by learned potentials and a fit to DFT's volumes"}, "ground_state": {"method": "r²SCAN+rVV10", "program": "dft", "energy_above_hull_meV_per_atom": 8, "magnetic_order": "none"}, "notes_on_the_results": {"notes": ["The zone's boundary is listed only where a wave doubles the cell. The softest mode there has 44% of its kinetic energy on Sn, 41% on At and 16% on Te, and moves the atoms mostly perpendicular to c. Sn moves furthest.", "The spectrum has no gap wider than 6 cm⁻¹.", "The displacements are rough, since they rest on long waves that slide layers, chains or molecules past one another."]}, "run_times": {"this_property": ["r²SCAN+rVV10 single point (5 atoms, 392 k-points): 1.7 min on 4 vCPUs (Intel Xeon).", "r²SCAN+rVV10 single point, 21 runs: from 60 s (5 atoms, 392 k-points) to 3.2 min (10 atoms, 196 k-points) on 16 vCPUs, summing to 40 min.", "r²SCAN DFPT permittivity and Born charges with their ground state (5 atoms, 256 k-points, 256-point k-mesh for the field's response in a reduced basis, 3,872-point k-mesh for the sum of the electric susceptibility): 3.9 min on 16 vCPUs (Intel Xeon).", "phonopy, phonon spectrum and thermal properties from given force constants (5 atoms): 2 s on 4 vCPUs (Intel Xeon).", "phonopy, phonon density of states from given force constants (5 atoms): 1 s on 4 vCPUs (Intel Xeon).", "phonopy, phonon dispersion from given force constants (5 atoms): 2 s on 4 vCPUs (Intel Xeon).", "Together these used 12 vCPU-hours."]}}